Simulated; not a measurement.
{"material": "P6₃/mmc AuSn(10-11) on Pnma LaAsTe(101)", "family": "metals on semiconductors and insulators", "design": {"substrate": "LaAsTe", "film": "AuSn", "fit": 1}, "method": "One abrupt interface between two stoichiometric slabs in vacuum, at 0 K, with the film strained to the substrate. Indices are on the axes of each space group's standard setting. Each crystal was relaxed beforehand in r²SCAN+rVV10 in VASP. The learned potential PET-MAD ranked its faces and endings, and with D3 chose the arrangement, and but for magnetic metals and some other magnets set the film's thinning and inner displacements and each slab's far face, which DFT holds as they are. r²SCAN+rVV10 in our DFT code (PAW, 480 eV, dipole correction) relaxed up to 6 Å on each side of the interface, and the same atoms of each slab alone, for up to three pairs of endings. The values are those of the pair with the highest work of separation less the cost of its two cuts, which is the potential's less what the bare slabs gain in DFT. Band edges are those of the unstrained bulk crystals in HSE06, plus any spin–orbit shift, lined up by the atoms' potentials in each slab's middle, and followed to the interface along any field there. The spin–orbit shifts of LaAsTe are HSE06's own, on that build. They're how far the whole zone's edges move, against the mean potential, when the coupling is turned on.", "check_against_measurements": {"summary": "The barriers were compared with published measurements on 249 pairs, whatever face was measured and with a pair's two barriers related by its measured gap, and were 0.45 eV off for electrons and 0.53 for holes (root mean square), with the largest misses on wide gaps. Their differences between two substrates under one metal beat predicting none, though for electrons only narrowly without the gaps of over 5 eV, but those between two metals on one substrate didn't: they were 0.44 eV off against 0.38, though 70% of those measured at 0.2 eV or more had the right sign. The works were compared with those of 62 pairs, mostly from liquid drops on ceramics or glass and then raised by 28% (the median by which the solid metals' calculated surface energies exceed their liquids' measured surface tensions), and were 0.76 J/m² too high on average, most of all on nitrides, SiC and diamond, and their differences were worse than predicting none (1.04 against 0.54 J/m²). The dipole is unchecked. Where two metals' barriers were calculated to differ by 0.65 eV or more, the measured difference was typically a third of that, so a ranking of metals is the calculation's, and may not hold in real contacts. The 25 electron barriers that were calculated at 0.6 eV or less, with 1.5 eV or more for holes, were 0.5 eV too low on average. About a fifth of the library was added after this comparison: most of its magnets, ordered alloys and semimetals, every crystal of over 24 atoms, and those with Pr, Nd or a noble gas. Eleven electron barriers with those metals, seven of them Cr's, were then 0.77 eV off, or 0.43 without Cr on BN, which was 2.2 eV too low. Three more were stopped unfinished.", "properties": {"electron barrier": {"bar": "missed, with an error in a change of substrate of 0.63 eV, against a bar of 0.40 and 1.31 for predicting no change", "least_change_taken_as_resolved": "0.65 eV"}, "hole barrier": {"bar": "missed, with an error in a change of substrate of 0.80 eV, against a bar of 0.40 and 1.71 for predicting no change", "least_change_taken_as_resolved": "0.8 eV"}}, "failed": {"a barrier's change between two metals on one substrate": "an error of 0.44 eV, against a bar of 0.40 and 0.38 for predicting no change", "work of separation": "an error in a change of 1.04 J/m², against a bar of 0.45 and 0.54 for predicting no change"}}, "known_limit": "Against measurements of liquid metals on crystals with a gap, this method's works of separation did worse than predicting no change. They are those of ideal, clean faces, and can be many times the measured ones, above all on diamond, SiC and nitrides.", "warnings": ["Nothing tests how far the two crystals would react in time, or whether this interface could be grown. Other faces, endings or oxygen contents can give very different values."], "caution": "Some of these results are doubtful; see the notes after them.", "substrate": {"formula": "LaAsTe", "space_group": "Pnma", "lattice_lengths_A": [7.898, 4.183, 10.36], "face": "(101)", "cells_in_the_ending": 1, "outer_planes_before_relaxing": "LaTe, Te at 1.2 Å, LaAs at 2.0 Å, As at 2.5 Å", "on_the_relaxed_bare_face": "each element's outermost atom lies at a depth of 0.0 Å for Te, 0.4 Å for La and 2.1 Å for As", "hse06_gap_eV": 0.4, "r2scan_rvv10_gap_without_spin_orbit_coupling_eV": 0.27, "spin_orbit_coupling_included": true, "bare_ionisation_energy_eV": 4.15, "bare_electron_affinity_eV": 3.75}, "film": {"formula": "AuSn", "space_group": "P6_3/mmc", "lattice_lengths_A": [4.334, 4.334, 5.586], "face": "(10-11)", "cells_in_the_ending": 1, "outer_planes_before_relaxing": "Au, AuSn at 1.4 Å, Sn at 1.8 Å", "on_the_relaxed_bare_face": "each element's outermost atom lies at a depth of 0.0 Å for Au and 0.8 Å for Sn", "note": "The lattice lengths are the unstrained crystal's, and the bare levels the strained film's.", "bare_work_function_eV": 4.62}, "fit": "2 cells of AuSn(10-11) on 1 of LaAsTe(101), with [1-210] along [010], in 54.5 Å² and 80 atoms; the film is strained by −3.2% and −3.5% in the plane and +5.0% along its normal", "values": {"electron_barrier_eV": 0.1, "hole_barrier_eV": 0.3, "work_of_separation_J_per_m2": 1.15, "shortest_distance_across_A": 2.84, "interface_dipole_eV": 0.77}, "standard_errors": {"electron_barrier_eV": 0.2, "hole_barrier_eV": 0.2, "interface_dipole_eV": 0.2}, "definitions": {"electron_barrier_eV": "The substrate's conduction edge less the Fermi level.", "hole_barrier_eV": "The Fermi level less the substrate's valence edge.", "work_of_separation_J_per_m2": "The energy to part the interface into two relaxed slabs, with the film still strained.", "shortest_distance_across_A": "The shortest distance between an atom of the substrate and one of the film.", "interface_dipole_eV": "How far joining raises the film's levels against the substrate's, from where a common vacuum level puts them.", "standard_errors": "Rough allowances for tied endings, a field in a slab, charge in r²SCAN's bands or a semimetal's gap on the k-mesh. They aren't statistical, and leave out the method's own error."}, "search": ["the learned potential PET-MAD, with D3's dispersion, relaxed 32 placings of 2 pairs of endings, and has a work of separation of 1.14 J/m² for this one", "LaAsTe ends, before relaxing and in one cell of its face, in LaTe, Te at 1.2 Å, LaAs at 2.0 Å, As at 2.5 Å", "AuSn ends, before relaxing and in one cell of its face, in Au, AuSn at 1.4 Å, Sn at 1.8 Å"], "other_endings": ["in the same DFT with AuSn ending in AuSn, Sn at 0.5 Å, Au at 1.8 Å, which ranks 0.36 J/m² behind: electron barrier 0.13 eV, hole barrier 0.28 eV, dipole +0.51 eV and work of separation 0.79 J/m², with a bare work function of 4.39 eV for AuSn and Sn–Te nearest across (its joined cell's furthest atom, of Sn, moved 0.95 Å; less sure, for charge in r²SCAN's own bands)"], "bonding": "shortest distance across 2.84 Å (Au–Te, the film's atom first); contacts within 1.17 times their covalent radii and 0.7 Å of both atoms' shortest: Au–Te 7.3 per nm² at 2.84–2.85 Å, Au–La 3.7 per nm² at 3.34–3.42 Å, Sn–La 3.7 per nm² at 3.49 Å", "structure": {"cell_A": [[4.183, 0.0, 0.0], [0.0, 13.027, 0.0], [0.0, 0.0, 50.4]], "symbols": "Te La Te As La As As La As Te La Te Te La Te As La As As La As Te La Te Te La Te As La As As La As Te La Te Te La Te As La As As La As Te La Te Sn Au Sn Au Sn Au Sn Au Sn Au Sn Au Sn Au Sn Au Sn Au Sn Au Sn Au Sn Au Sn Au Sn Au Sn Au Sn Au", "substrate_atoms": 48, "positions_from_the_learned_potential_A": [[3.12, 1.3, 6.54], [1.03, 3.66, 7.07], [1.06, 6.74, 7.78], [3.13, 10.32, 8.6], [1.04, 12.83, 8.64], [3.12, 4.44, 9.17], [1.04, 2.94, 9.85], [3.14, 7.63, 10.08], [1.04, 10.19, 10.13], [3.14, 0.51, 11.01], [3.14, 3.69, 12.14], [1.05, 6.17, 12.2], [3.14, 9.54, 12.93], [1.05, 12.01, 12.99], [1.05, 2.14, 14.09], [3.14, 5.56, 14.91], [1.05, 8.07, 14.95], [3.14, 12.71, 15.4], [1.05, 11.23, 16.02], [3.14, 2.85, 16.47], [1.05, 5.35, 16.51], [3.14, 8.78, 17.32], [3.14, 11.93, 18.42], [1.05, 1.38, 18.48], [3.14, 4.75, 19.22], [1.05, 7.22, 19.27], [1.05, 10.38, 20.37], [3.14, 0.77, 21.19], [1.05, 3.28, 21.23], [3.14, 7.92, 21.68], [1.05, 6.44, 22.3], [3.14, 11.09, 22.75], [1.05, 0.56, 22.79], [3.14, 3.99, 23.6], [3.14, 7.14, 24.71], [1.05, 9.62, 24.76], [3.14, 12.99, 25.5], [1.05, 2.43, 25.55], [1.05, 5.6, 26.63], [3.13, 9.03, 27.55], [1.05, 11.51, 27.57], [3.13, 3.08, 27.97], [1.04, 1.64, 28.52], [3.14, 6.39, 28.94], [1.04, 8.88, 29.11], [3.14, 12.17, 30.1], [3.15, 2.22, 30.86], [1.05, 4.77, 30.73], [3.15, 11.14, 43.86], [1.07, 9.2, 43.46], [3.16, 7.5, 43.38], [1.06, 11.65, 41.95], [1.07, 9.26, 40.59], [3.16, 7.46, 40.36], [1.07, 5.62, 40.06], [3.16, 9.71, 38.69], [3.16, 7.36, 37.26], [3.16, 11.92, 37.04], [1.07, 10.15, 36.71], [1.06, 7.8, 35.31], [3.15, 11.84, 33.95], [1.06, 10.08, 33.62], [3.15, 8.27, 33.29], [1.05, 12.49, 32.01], [1.06, 4.63, 43.86], [3.16, 2.68, 43.46], [1.07, 0.99, 43.38], [3.15, 5.13, 41.95], [3.16, 2.74, 40.59], [1.07, 0.94, 40.36], [3.16, 12.13, 40.06], [1.07, 3.2, 38.69], [1.06, 0.74, 37.4], [1.07, 5.54, 37.14], [3.16, 3.65, 36.86], [3.15, 1.16, 35.49], [1.06, 5.3, 34.25], [3.15, 3.48, 34.0], [1.06, 1.65, 33.66], [3.14, 5.76, 32.36]], "relaxed_positions_A": [[3.12, 1.3, 6.54], [1.03, 3.66, 7.07], [1.06, 6.74, 7.78], [3.13, 10.32, 8.6], [1.04, 12.83, 8.64], [3.12, 4.44, 9.17], [1.04, 2.94, 9.85], [3.14, 7.63, 10.08], [1.04, 10.19, 10.13], [3.14, 0.51, 11.01], [3.14, 3.69, 12.14], [1.05, 6.17, 12.2], [3.14, 9.54, 12.93], [1.05, 12.01, 12.99], [1.05, 2.14, 14.09], [3.14, 5.56, 14.91], [1.05, 8.07, 14.95], [3.14, 12.71, 15.4], [1.05, 11.23, 16.02], [3.14, 2.85, 16.47], [1.05, 5.35, 16.51], [3.14, 8.78, 17.32], [3.14, 11.93, 18.42], [1.05, 1.38, 18.48], [3.14, 4.75, 19.22], [1.05, 7.22, 19.27], [1.05, 10.38, 20.37], [3.14, 0.77, 21.19], [1.05, 3.28, 21.23], [3.14, 7.92, 21.68], [1.05, 6.44, 22.3], [3.14, 11.09, 22.75], [1.05, 0.56, 22.79], [3.14, 3.99, 23.6], [3.14, 7.14, 24.71], [1.05, 9.62, 24.76], [3.14, 12.99, 25.5], [1.05, 2.43, 25.55], [1.05, 5.59, 26.61], [3.14, 9.02, 27.47], [1.05, 11.54, 27.6], [3.14, 3.06, 27.98], [1.05, 1.6, 28.54], [3.14, 6.35, 28.93], [1.05, 8.87, 29.08], [3.14, 12.07, 30.15], [3.14, 2.18, 30.9], [1.05, 4.72, 30.69], [3.14, 11.16, 43.82], [1.06, 9.21, 43.42], [3.15, 7.52, 43.34], [1.05, 11.66, 41.91], [1.06, 9.27, 40.55], [3.15, 7.47, 40.33], [1.06, 5.63, 40.02], [3.15, 9.72, 38.65], [3.15, 7.36, 37.22], [3.15, 11.94, 37.03], [1.06, 10.18, 36.66], [1.06, 7.8, 35.3], [3.15, 11.87, 33.96], [1.06, 10.08, 33.6], [3.15, 8.24, 33.32], [1.05, 12.52, 32.04], [1.05, 4.64, 43.82], [3.15, 2.69, 43.42], [1.06, 1.0, 43.34], [3.14, 5.15, 41.91], [3.15, 2.76, 40.55], [1.06, 0.96, 40.33], [3.15, 12.14, 40.02], [1.06, 3.21, 38.65], [1.06, 0.75, 37.34], [1.06, 5.56, 37.15], [3.15, 3.69, 36.81], [3.15, 1.18, 35.48], [1.05, 5.31, 34.23], [3.15, 3.51, 33.97], [1.05, 1.69, 33.66], [3.14, 5.77, 32.29]], "largest_force_eV_per_A": 0.023}, "notes_on_the_results": {"warnings": ["The Fermi level has reached r²SCAN's own conduction band, whose carriers hold it back, so the barriers are less sure. The edges are read just behind the relaxed atoms.", "The comparison with measurements had no search of the whole zone, and took every spin–orbit shift from r²SCAN, so it doesn't test how the edges of LaAsTe are found here."]}, "run_times": ["structure search with the learned potential PET-MAD and D3 (80 atoms): 157 s on 16 vCPUs (AMD EPYC).", "r²SCAN+rVV10 potentials and edges of a bulk crystal in our DFT code (12 atoms): 10 s on 16 vCPUs (Intel Xeon).", "HSE06 band edges of a bulk crystal in our DFT code (12 atoms): 24 s on 16 vCPUs (AMD EPYC).", "r²SCAN+rVV10 relaxation of a slab in our DFT code, 5 runs (32 to 80 atoms): 50 to 443 s each on 16 vCPUs (AMD EPYC, Intel Xeon).", "r²SCAN+rVV10 single point of a slab in our DFT code, 5 runs (32 to 80 atoms): 44 to 640 s each on 16 vCPUs (AMD EPYC, Intel Xeon).", "HSE06 band edges of LaAsTe, at listed points and over the zone, in our DFT code (12 atoms): 36 s on 16 vCPUs (AMD EPYC).", "HSE06 band edges of LaAsTe over the zone, without and with spin–orbit coupling, each started from r²SCAN, in our DFT code (12 atoms): 912 s on 16 vCPUs (Intel Xeon)."]}